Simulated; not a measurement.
{"formula": "Ir2In2B", "space_group": "Immm", "property": "Bader charges", "method": {"name": "r²SCAN, with Bader's analysis of the density", "program": "our DFT code", "known_error": "In our tests on over 100 crystals, our DFT code's and VASP's mean charges of an element differed by 0.01 e in the median, and by about 0.3 e at most, in perchlorates, where our DFT code's match a calculation with all the electrons."}, "notes": ["A Bader charge is not an oxidation state: in a salt it's usually smaller, and in an alloy it also counts how the atoms share the space.", "Our own script averages the atoms' charges, and gives any maximum of the density on a bond between two like atoms of a non-metal or metalloid to those atoms.", "Electrons between the atoms, as in an electride, count as an atom's unless the density has a maximum there.", "The values leave out spin–orbit coupling."], "structure": {"cell": {"a": 3.318, "b": 5.597, "c": 8.583}, "sites": [["Ir", "4g", 0, 0.2365, 0], ["In", "4i", 0, 0, 0.2963], ["B", "2b", 0, 0.5, 0.5]], "relaxed_in": "r²SCAN", "starting_structure": "a guess, made by putting other elements into another crystal's structure, and relaxing or resizing it with learned potentials"}, "values": {"mean_charges_e": {"Ir": -0.92, "In": 0.78, "B": 0.27}, "mean_basin_volumes_Å3": {"Ir": 19.6, "In": 16.4, "B": 7.7}}, "ground_state": {"method": "r²SCAN", "program": "our DFT code", "energy_above_hull_meV_per_atom": 0, "magnetic_order": "none"}, "run_times": {"this_property": ["Our DFT code, r²SCAN single point with Bader charges (5 atoms, 1,152 k-points): 19 s on 4 vCPUs (AMD EPYC)."]}}